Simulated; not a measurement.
{"material": "I4/m Ba₂CaWO₆(101) on Cm InGa₃N₄(010) [wurtzite (11-20)]", "family": "junctions of semiconductors and insulators", "design": {"substrate": "InGa3N4", "film": "Ba2CaWO6", "fit": 1}, "method": "One abrupt interface between two stoichiometric slabs in vacuum, at 0 K, with the film strained to the substrate. Indices are on the axes of each space group's standard setting. Each crystal was relaxed beforehand in r²SCAN+rVV10 in VASP. The learned potential PET-MAD ranked its faces and endings, and with D3 chose the arrangement, and but for magnetic metals and some other magnets set the film's thinning and inner displacements and each slab's far face, which DFT holds as they are. r²SCAN+rVV10 in our DFT code (PAW, 480 eV, dipole correction) relaxed up to 6 Å on each side of the interface, and the same atoms of each slab alone, for up to three pairs of endings. The values are those of the pair with the highest work of separation less the cost of its two cuts, which is the potential's less what the bare slabs gain in DFT. Band edges are those of the unstrained bulk crystals in HSE06, plus any spin–orbit shift from r²SCAN in VASP, lined up by the atoms' potentials in each slab's middle, and followed to the interface along any field there.", "check_against_measurements": {"summary": "The valence offsets were compared with published measurements on 103 pairs, whatever face was measured, and the conduction offsets on 40, many of them derived from measured gaps. They were 0.91 and 0.93 eV off (root mean square). Half of the valence offsets were within 0.38 eV, but 19 missed by over 1 eV, and the worst by 3.9 eV. Sorted afterwards, those with a face that is said to be made neutral by a partly filled plane, or with a warning of a field, did no better than predicting no change, and those with a gap of over 6 eV were about 1.2 eV off. The work and the dipole are unchecked. About a fifth of the library was added after this comparison: most of its magnets, ordered alloys and semimetals, every crystal of over 24 atoms, and those with Pr, Nd or a noble gas.", "properties": {"valence offset": {"bar": "missed, with a mean error in a change of 0.92 eV, against a bar of 0.35 and 1.76 for predicting no change", "least_change_taken_as_resolved": "0.95 eV"}, "conduction offset": {"bar": "missed, with a mean error in a change of 0.70 eV, against a bar of 0.35 and 1.42 for predicting no change", "least_change_taken_as_resolved": "0.95 eV"}}}, "known_limit": "Our DFT code often warns that a k-mesh, which is shifted off Γ, lacks the crystal's symmetry. For 107 bulk crystals with that warning, the HSE06 gaps were within 0.1 eV of VASP's. Its effect on the slabs is untested.", "warnings": ["Ba₂CaWO₆'s bare levels, and so the dipole, are those of its partly filled plane, and may be far from a real surface's.", "InGa₃N₄ is a small ordered cell, which stands for a crystal whose mixed atoms are usually disordered. Its gap and band edges may differ from a random one's by a few tenths of an eV.", "Nothing tests whether the two crystals would react, or whether this interface could be grown. Other faces, endings or oxygen contents can give very different values."], "substrate": {"formula": "InGa3N4", "space_group": "Cm", "lattice_lengths_A": [12.058, 3.263, 5.677], "face": "(010)", "cells_in_the_ending": 1, "outer_planes_before_relaxing": "InGa₃N₄, InGa₃N₄ at 1.6 Å", "hse06_gap_eV": 2.19, "r2scan_rvv10_gap_without_spin_orbit_coupling_eV": 1.36, "spin_orbit_coupling_included": true, "bare_ionisation_energy_eV": 6.17, "bare_electron_affinity_eV": 3.99}, "film": {"formula": "Ba2CaWO6", "space_group": "I4/m", "lattice_lengths_A": [5.925, 5.925, 8.382], "face": "(101)", "cells_in_the_ending": 2, "outer_planes_before_relaxing": "Ca, Ba₂O₆ at 1.3 Å, W₂ at 2.4 Å", "note": "The lattice lengths are the unstrained crystal's, and the bare levels the strained film's.", "hse06_gap_eV": 4.25, "r2scan_rvv10_gap_without_spin_orbit_coupling_eV": 3.27, "spin_orbit_coupling_included": true, "bare_ionisation_energy_eV": 4.35, "bare_electron_affinity_eV": 0.11}, "fit": "2 cells of Ba₂CaWO₆(101) on 1 of InGa₃N₄(010), with [1-1-1] along [001], in 60.5 Å² and 192 atoms; the film is strained by +3.9% and −4.2% in the plane and +0.5% along its normal", "values": {"valence_offset_eV": -0.92, "conduction_offset_eV": 1.14, "work_of_separation_J_per_m2": 1.39, "shortest_distance_across_A": 1.93, "interface_dipole_eV": -2.74, "alignment": "straddling (type I), with the lower conduction edge in InGa₃N₄ and the higher valence edge in InGa₃N₄"}, "standard_errors": {}, "definitions": {"valence_offset_eV": "The film's valence edge less the substrate's.", "conduction_offset_eV": "The film's conduction edge less the substrate's.", "work_of_separation_J_per_m2": "The energy to part the interface into two relaxed slabs, with the film still strained.", "shortest_distance_across_A": "The shortest distance between an atom of the substrate and one of the film.", "interface_dipole_eV": "How far joining raises the film's levels against the substrate's, from where a common vacuum level puts them."}, "search": ["the learned potential PET-MAD, with D3's dispersion, relaxed 32 placings, and has a work of separation of 1.40 J/m² for this one", "InGa₃N₄ ends, before relaxing and in one cell of its face, in InGa₃N₄, InGa₃N₄ at 1.6 Å", "Ba₂CaWO₆(101) is made neutral by a partly filled outer plane, and ends, before relaxing and in 2 cells of its face, in Ca, Ba₂O₆ at 1.3 Å, W₂ at 2.4 Å", "InGa₃N₄'s indices are on its ordered cell's axes, and its (010) is the (11-20) face of its parent wurtzite"], "other_endings": [], "bonding": "shortest distance across 1.93 Å (O–Ga, the film's atom first); contacts within 1.17 times their covalent radii and 0.7 Å of both atoms' shortest: O–Ga 1.7 per nm² at 1.93 Å, O–In 1.7 per nm² at 2.09 Å, Ca–N 3.3 per nm² at 2.38–2.73 Å, Ba–N 3.3 per nm² at 2.96–2.98 Å, Ba–Ga 1.7 per nm² at 3.37 Å", "structure": {"cell_A": [[5.677, 0.0, 0.0], [0.051, 10.665, 0.0], [0.0, 0.0, 56.0]], "symbols": "In Ga Ga Ga N N N N In Ga Ga Ga N N N N In Ga Ga Ga N N N N In Ga Ga Ga N N N N In Ga Ga Ga N N N N In Ga Ga Ga N N N N In Ga Ga Ga N N N N In Ga Ga Ga N N N N In Ga Ga Ga N N N N In Ga Ga Ga N N N N In Ga Ga Ga N N N N In Ga Ga Ga N N N N In Ga Ga Ga N N N N In Ga Ga Ga N N N N Ca Ba Ba O O O O O O W W O O O O O O Ba Ba Ca Ca Ba Ba O O O O O O W W O O O O O O Ba Ba Ca Ca Ba Ba O O O O O O W W O O O O O O Ba Ba Ca Ca Ba Ba O O O O O O W W O O O O O O Ba Ba Ca", "substrate_atoms": 112, "positions_from_the_learned_potential_A": [[2.76, 5.26, 7.27], [1.18, 2.55, 7.57], [2.64, 10.59, 7.54], [1.16, 7.87, 7.62], [2.9, 3.23, 7.32], [0.99, 0.77, 7.11], [2.8, 8.75, 7.45], [0.87, 6.09, 7.27], [5.63, 0.02, 8.79], [3.83, 8.04, 8.92], [5.7, 5.36, 8.85], [3.82, 2.66, 8.9], [5.69, 8.57, 8.98], [3.92, 6.1, 8.82], [0.02, 3.35, 8.92], [3.65, 0.7, 8.93], [2.88, 5.35, 10.51], [0.97, 2.7, 10.58], [2.79, 0.01, 10.57], [0.98, 7.96, 10.59], [2.87, 3.22, 10.56], [1.02, 0.77, 10.5], [2.85, 8.67, 10.58], [0.86, 6.0, 10.54], [0.0, 0.0, 12.18], [3.82, 8.04, 12.18], [5.67, 5.35, 12.18], [3.78, 2.62, 12.18], [0.04, 8.54, 12.18], [3.91, 6.12, 12.18], [5.66, 3.35, 12.18], [3.67, 0.67, 12.18], [2.87, 5.33, 13.81], [0.95, 2.71, 13.81], [2.81, 0.02, 13.81], [0.97, 7.96, 13.81], [2.86, 3.21, 13.81], [1.05, 0.78, 13.81], [2.85, 8.68, 13.81], [0.86, 6.0, 13.81], [0.0, 0.0, 15.44], [3.82, 8.04, 15.44], [5.67, 5.35, 15.44], [3.78, 2.62, 15.44], [0.04, 8.54, 15.44], [3.91, 6.12, 15.44], [5.66, 3.35, 15.44], [3.67, 0.67, 15.44], [2.87, 5.33, 17.07], [0.95, 2.71, 17.07], [2.81, 0.02, 17.07], [0.97, 7.96, 17.07], [2.86, 3.21, 17.07], [1.05, 0.78, 17.07], [2.85, 8.68, 17.07], [0.86, 6.0, 17.07], [0.0, 0.0, 18.7], [3.82, 8.04, 18.7], [5.67, 5.35, 18.7], [3.78, 2.62, 18.7], [0.04, 8.54, 18.7], [3.91, 6.12, 18.7], [5.66, 3.35, 18.7], [3.67, 0.67, 18.7], [2.87, 5.33, 20.33], [0.95, 2.71, 20.33], [2.81, 0.02, 20.33], [0.97, 7.96, 20.33], [2.86, 3.21, 20.33], [1.05, 0.78, 20.33], [2.85, 8.68, 20.33], [0.86, 6.0, 20.33], [0.0, 0.0, 21.97], [3.82, 8.04, 21.97], [5.67, 5.35, 21.97], [3.78, 2.62, 21.97], [0.04, 8.54, 21.97], [3.91, 6.12, 21.97], [5.66, 3.35, 21.97], [3.67, 0.67, 21.97], [2.87, 5.33, 23.6], [0.95, 2.71, 23.6], [2.81, 0.02, 23.6], [0.97, 7.96, 23.6], [2.86, 3.21, 23.6], [1.05, 0.78, 23.6], [2.85, 8.68, 23.6], [0.86, 6.0, 23.6], [0.05, 0.03, 25.31], [3.85, 8.04, 25.13], [5.67, 5.35, 25.27], [3.81, 2.62, 25.17], [0.07, 8.55, 25.22], [3.9, 6.11, 25.26], [5.69, 3.34, 25.21], [3.7, 0.67, 25.2], [2.79, 5.33, 26.9], [1.0, 2.7, 26.84], [2.88, 0.06, 26.88], [1.03, 7.99, 26.83], [2.88, 3.23, 26.81], [1.09, 0.76, 27.01], [2.89, 8.72, 26.76], [0.79, 6.03, 26.98], [0.11, 0.0, 28.77], [4.16, 7.95, 27.94], [5.38, 5.24, 28.61], [4.08, 2.47, 28.12], [0.16, 8.54, 28.49], [3.75, 6.24, 28.53], [5.68, 3.38, 28.36], [3.82, 0.7, 28.4], [4.67, 8.39, 48.89], [1.87, 6.41, 47.68], [4.72, 1.53, 47.79], [4.82, 6.48, 47.91], [2.07, 0.98, 47.94], [0.21, 9.67, 47.75], [3.27, 4.17, 47.73], [0.33, 3.97, 47.75], [2.84, 8.98, 48.03], [4.7, 4.82, 46.79], [1.87, 10.2, 46.84], [3.46, 5.81, 45.62], [0.69, 0.53, 45.63], [0.41, 5.6, 45.63], [3.35, 0.1, 45.81], [4.61, 3.27, 45.59], [1.74, 8.61, 45.63], [4.69, 8.39, 45.44], [1.82, 3.14, 45.56], [1.86, 6.66, 44.3], [4.67, 1.3, 44.32], [4.68, 4.87, 43.11], [1.87, 10.2, 43.11], [1.86, 4.69, 43.05], [4.72, 10.02, 43.05], [3.36, 7.66, 42.99], [0.49, 2.32, 42.99], [3.16, 2.29, 42.97], [0.35, 7.62, 42.97], [1.83, 3.12, 41.89], [4.7, 8.46, 41.89], [0.51, 3.96, 40.81], [3.37, 9.3, 40.81], [3.18, 3.92, 40.79], [0.36, 9.25, 40.79], [1.81, 1.55, 40.73], [4.67, 6.89, 40.73], [1.85, 6.7, 40.67], [4.66, 1.37, 40.67], [4.68, 4.9, 39.46], [1.87, 10.23, 39.46], [1.84, 3.09, 38.25], [4.7, 8.43, 38.25], [4.69, 2.91, 38.19], [1.88, 8.25, 38.19], [0.51, 5.88, 38.12], [3.32, 0.55, 38.12], [0.32, 0.52, 38.11], [3.18, 5.85, 38.11], [4.66, 1.35, 37.03], [1.85, 6.68, 37.03], [3.34, 2.19, 35.95], [0.52, 7.52, 35.95], [0.33, 2.14, 35.93], [3.2, 7.47, 35.93], [4.69, 10.44, 35.87], [1.83, 5.11, 35.87], [4.68, 4.93, 35.8], [1.87, 10.26, 35.8], [1.83, 3.14, 34.54], [4.71, 8.5, 34.6], [4.65, 1.33, 33.31], [1.88, 6.69, 33.49], [1.77, 1.27, 33.12], [4.93, 6.58, 33.14], [3.58, 4.21, 33.52], [0.33, 9.67, 33.17], [2.94, 9.38, 33.52], [0.57, 4.25, 32.92], [1.92, 10.24, 32.14], [4.6, 4.85, 32.11], [0.73, 0.37, 30.74], [3.2, 5.79, 31.33], [3.43, 0.09, 31.36], [0.21, 5.54, 30.45], [1.85, 8.53, 31.24], [4.39, 3.3, 31.16], [1.61, 2.97, 30.79], [4.73, 8.42, 31.22], [1.88, 6.85, 29.84]], "relaxed_positions_A": [[2.76, 5.26, 7.27], [1.18, 2.55, 7.57], [2.64, 10.59, 7.54], [1.16, 7.87, 7.62], [2.9, 3.23, 7.32], [0.99, 0.77, 7.11], [2.8, 8.75, 7.45], [0.87, 6.09, 7.27], [5.63, 0.02, 8.79], [3.83, 8.04, 8.92], [5.7, 5.36, 8.85], [3.82, 2.66, 8.9], [5.69, 8.57, 8.98], [3.92, 6.1, 8.82], [0.02, 3.35, 8.92], [3.65, 0.7, 8.93], [2.88, 5.35, 10.51], [0.97, 2.7, 10.58], [2.79, 0.01, 10.57], [0.98, 7.96, 10.59], [2.87, 3.22, 10.56], [1.02, 0.77, 10.5], [2.85, 8.67, 10.58], [0.86, 6.0, 10.54], [0.0, 0.0, 12.18], [3.82, 8.04, 12.18], [5.67, 5.35, 12.18], [3.78, 2.62, 12.18], [0.04, 8.54, 12.18], [3.91, 6.12, 12.18], [5.66, 3.35, 12.18], [3.67, 0.67, 12.18], [2.87, 5.33, 13.81], [0.95, 2.71, 13.81], [2.81, 0.02, 13.81], [0.97, 7.96, 13.81], [2.86, 3.21, 13.81], [1.05, 0.78, 13.81], [2.85, 8.68, 13.81], [0.86, 6.0, 13.81], [0.0, 0.0, 15.44], [3.82, 8.04, 15.44], [5.67, 5.35, 15.44], [3.78, 2.62, 15.44], [0.04, 8.54, 15.44], [3.91, 6.12, 15.44], [5.66, 3.35, 15.44], [3.67, 0.67, 15.44], [2.87, 5.33, 17.07], [0.95, 2.71, 17.07], [2.81, 0.02, 17.07], [0.97, 7.96, 17.07], [2.86, 3.21, 17.07], [1.05, 0.78, 17.07], [2.85, 8.68, 17.07], [0.86, 6.0, 17.07], [0.0, 0.0, 18.7], [3.82, 8.04, 18.7], [5.67, 5.35, 18.7], [3.78, 2.62, 18.7], [0.04, 8.54, 18.7], [3.91, 6.12, 18.7], [5.66, 3.35, 18.7], [3.67, 0.67, 18.7], [2.87, 5.33, 20.33], [0.95, 2.71, 20.33], [2.81, 0.02, 20.33], [0.97, 7.96, 20.33], [2.86, 3.21, 20.33], [1.05, 0.78, 20.33], [2.85, 8.68, 20.33], [0.86, 6.0, 20.33], [0.0, 0.0, 21.97], [3.82, 8.04, 21.97], [5.67, 5.35, 21.97], [3.78, 2.62, 21.97], [0.04, 8.54, 21.97], [3.91, 6.12, 21.97], [5.66, 3.35, 21.97], [3.67, 0.67, 21.97], [2.87, 5.33, 23.6], [0.95, 2.71, 23.6], [2.81, 0.02, 23.6], [0.97, 7.96, 23.6], [2.86, 3.21, 23.6], [1.05, 0.78, 23.6], [2.85, 8.68, 23.6], [0.86, 6.0, 23.6], [0.05, 0.04, 25.32], [3.85, 8.04, 25.13], [5.67, 5.35, 25.28], [3.81, 2.62, 25.17], [0.07, 8.56, 25.21], [3.9, 6.11, 25.26], [5.69, 3.34, 25.21], [3.7, 0.67, 25.19], [2.79, 5.33, 26.9], [1.0, 2.69, 26.85], [2.89, 0.05, 26.89], [1.04, 7.98, 26.83], [2.88, 3.22, 26.82], [1.1, 0.76, 27.01], [2.9, 8.71, 26.76], [0.79, 6.03, 26.98], [0.13, -0.0, 28.78], [4.17, 7.93, 27.94], [5.36, 5.23, 28.62], [4.08, 2.46, 28.14], [0.17, 8.54, 28.48], [3.75, 6.23, 28.53], [5.69, 3.37, 28.36], [3.83, 0.68, 28.4], [4.66, 8.41, 48.88], [1.87, 6.42, 47.67], [4.71, 1.54, 47.78], [4.82, 6.49, 47.9], [2.07, 1.0, 47.93], [0.21, 9.69, 47.73], [3.26, 4.18, 47.72], [0.32, 3.98, 47.74], [2.84, 9.0, 48.01], [4.7, 4.83, 46.78], [1.87, 10.22, 46.82], [3.46, 5.83, 45.61], [0.69, 0.55, 45.62], [0.4, 5.61, 45.62], [3.35, 0.11, 45.8], [4.6, 3.28, 45.58], [1.74, 8.63, 45.61], [4.69, 8.4, 45.43], [1.82, 3.15, 45.55], [1.85, 6.67, 44.29], [4.67, 1.31, 44.31], [4.68, 4.88, 43.1], [1.87, 10.22, 43.1], [1.86, 4.7, 43.04], [4.72, 10.04, 43.04], [3.35, 7.67, 42.98], [0.49, 2.34, 42.98], [3.16, 2.31, 42.96], [0.35, 7.64, 42.96], [1.83, 3.14, 41.88], [4.69, 8.47, 41.88], [0.5, 3.98, 40.8], [3.37, 9.31, 40.8], [3.17, 3.93, 40.78], [0.36, 9.26, 40.78], [1.8, 1.57, 40.72], [4.67, 6.9, 40.72], [1.84, 6.72, 40.66], [4.66, 1.38, 40.66], [4.68, 4.91, 39.45], [1.87, 10.25, 39.45], [1.84, 3.11, 38.23], [4.7, 8.44, 38.23], [4.69, 2.93, 38.17], [1.88, 8.26, 38.17], [0.51, 5.89, 38.11], [3.32, 0.56, 38.11], [0.31, 0.53, 38.1], [3.18, 5.86, 38.1], [4.66, 1.36, 37.01], [1.85, 6.69, 37.01], [3.33, 2.2, 35.94], [0.52, 7.53, 35.94], [0.33, 2.15, 35.92], [3.19, 7.49, 35.92], [4.69, 10.46, 35.86], [1.82, 5.12, 35.86], [4.67, 4.94, 35.79], [1.86, 10.27, 35.79], [1.82, 3.15, 34.53], [4.71, 8.51, 34.6], [4.65, 1.34, 33.31], [1.88, 6.69, 33.48], [1.78, 1.27, 33.13], [4.93, 6.58, 33.13], [3.57, 4.21, 33.5], [0.33, 9.68, 33.16], [2.93, 9.37, 33.51], [0.55, 4.24, 32.93], [1.92, 10.24, 32.14], [4.59, 4.85, 32.1], [0.74, 0.39, 30.74], [3.19, 5.79, 31.32], [3.43, 0.09, 31.37], [0.2, 5.54, 30.46], [1.85, 8.55, 31.22], [4.39, 3.3, 31.14], [1.61, 2.98, 30.82], [4.72, 8.43, 31.23], [1.86, 6.86, 29.83]], "largest_force_eV_per_A": 0.061}, "run_times": ["structure search with the learned potential PET-MAD and D3 (192 atoms): 564 s on 16 vCPUs (AMD EPYC).", "r²SCAN+rVV10 potentials and edges of a bulk crystal in our DFT code, 2 runs (8 to 10 atoms): 13 to 16 s each on 16 vCPUs (AMD EPYC, Intel Xeon).", "HSE06 band edges of a bulk crystal in our DFT code, 2 runs (8 to 10 atoms): 9 to 11 s each on 16 vCPUs (AMD EPYC, Intel Xeon).", "r²SCAN+rVV10 relaxation of a slab in our DFT code, 3 runs (80 to 192 atoms): 134 to 1,031 s each on 16 vCPUs (AMD EPYC, Intel Xeon).", "r²SCAN+rVV10 single point of a slab in our DFT code, 3 runs (80 to 192 atoms): 40 to 171 s each on 16 vCPUs (AMD EPYC, Intel Xeon)."]}